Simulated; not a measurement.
{"capacitor": "A film of polar (Pca2₁) Hf₀.₅Zr₀.₅O₂ (001), 8 cation planes thick, at the polar bulk's lattice, between Ti-ended TiN(111) electrodes, polarised upwards, with one O moved from the film's outermost layer into the electrode at the top face", "model": "It's a periodic stack at 0 K, which starts as one domain with abrupt, coherent interfaces, though the search may move their outermost anions. One slab of the electrode joins the film's top to the next image's bottom, which shorts the capacitor. The cell's area is 79.2 Å², each plane has 6 of the film's cations, and the electrodes are strained onto it. The alloy is one ordered arrangement, with the same composition in every layer, so its gap can differ from a random alloy's. Unless a change is named, the film starts stoichiometric, with each face ending in half of a plane of O, one for each outermost cation. Polarisation is counted from the cubic fluorite's, with every O kept between its two planes of cations.", "method": "Plane-wave PAW DFT in VASP 6.6.1 at 520 eV, with 2 irreducible k-points, Gaussian smearing of 0.15 eV and no spin. For each face the learned potential PET-MAD proposed structures, from a basin-hopping search of the registry and the outermost atoms' places, at one orientation of the electrode. Where it found several low ones, they were ranked by three DFT steps each, in a film of 6 cation planes whose middle was held as in the bulk. The whole stack's atoms and its third cell vector were then relaxed in r²SCAN+rVV10, with PET-MAD proposing the steps. Every other method is a single point on that structure. In that relaxed stack PET-MAD tried 18 anions to take, 24 places for the atom and 99 starts in which it takes the site of one of the electrode's own non-metal atoms, which goes to the face. After three DFT steps its best starts had 0.50 eV, 0.90 eV, 0.19 eV, 0.41 eV and 0.00 eV over the one that was relaxed in r²SCAN+rVV10, as a neutral cell. The defect repeats every 79 Å² (1.3×10¹⁴ cm⁻²), with its nearest image 5.2 Å away. A defect can trade electrons with the electrodes, and a charged one is then a sheet of charge, which can cost more than a dilute one would. No atom enters or leaves the cell. Where atoms took each other's sites, the defect is given where it ended. The emptied site is carried with the cation planes beside it. The bands' shifts are those of the electrostatic potential at the cations. A barrier is the distance from the Fermi level to the film's band edge, extrapolated to its outermost cations along the straight line of the electrostatic potential at its middle's atoms, whose slope is the field. In a polar (001) fluorite that line is fitted with a tail from each face, which falls to 31% a plane, so its field is the one that the middle would have without the faces' distortions. r²SCAN+rVV10's edges are those of a crystal that repeats the film's middle, on a Γ-centred mesh and without spin–orbit coupling. A layer's offset is null where it lacks a fifth or more of the bulk's anions. The outermost layer has the O on both sides of the outermost cations.", "known_errors": "Against measurements of which electrode takes more oxygen from Hf₀.₅Zr₀.₅O₂, three of four pairs are in the right order, which just misses our mark. TiN rightly comes before RuO₂, Mo and Pt, but W wrongly comes after Pt, by 0.3 eV (9%). Faces of nearly the same energy can have very different barriers, and the search can miss a lower one. Between HfO₂, Hf₀.₅Zr₀.₅O₂ and ZrO₂ on one electrode, beyond the usual shift between those films, 30% of the barriers differed by over 0.25 eV (14% of their mean), and the worst by 2.5 eV, which can reverse the change on switching. So such a difference may come from the face that was found, and not from the film or electrode.", "numerical_checks": "The relaxation took 16 DFT points, and left a largest force of 0.030 eV/Å. A single point with spin ended with moments of up to 0.28 µB, on Ti, and an energy 0.122 eV a cell lower.", "doubts": ["Some of these results are doubtful; see the notes after them."], "the_film's_bulk": {"lattice": "stress-free", "atoms_in_its_cell": 12, "that_cell's_r²SCAN+rVV10_edges_A": [5.245, 5.035, 5.057], "angles_deg": [90.0, 90.0, 90.0], "gaps_eV": {"r²SCAN+rVV10": 4.59, "PBEsol": 4.03, "LDA": 3.97, "RPBE": 4.14, "TASK": 5.33, "HSE06": 5.75}, "the_polar_phase's_r²SCAN+rVV10_polarisation_across_the_film_uC_per_cm2": 54.7, "its_PBEsol_optical_permittivity": 5.22}, "the_electrodes": {"crystal": "rock-salt TiN", "face": "Ti-ended TiN(111)", "r²SCAN+rVV10_bulk_a_b_c_A": [4.222, 4.222, 4.222], "principal_strains_to_fit_the_film_percent": [1.4, 1.2], "atomic_planes": 7, "atoms_in_its_first_plane": {"Ti": 10}}, "an_exchange_of_atoms": "The moved O has taken the site of one of the electrode's N, which ended 0.1 Å from the emptied site, at a height of 18.7 Å. So the energy is that of this exchange, which can be several eV under that of a vacancy and an interstitial.", "energy_to_make_it_eV": {"r²SCAN+rVV10": 0.33, "PBEsol": 0.41, "LDA": 0.38, "RPBE": 0.41, "the_methods_agree_in_sign": "yes", "PBEsol_on_a_finer_k-mesh": 0.42, "r²SCAN+rVV10_with_spin": 0.31}, "without_the_defect": {"outcome": "It stays polar, with 90% of the bulk's polarisation across its middle, though at a face it became distorted.", "r²SCAN+rVV10_barriers_at_the_bottom_and_top_eV": {"for_electrons": [0.93, 0.39], "for_holes": [3.65, 4.19]}, "r²SCAN+rVV10_upward_field_MV_per_cm": -3.1}, "r²SCAN+rVV10_surroundings": {"the_emptied_site": {"height_above_the_bottom_cation_plane_A": 18.71, "its_nearest_atoms_before_A": "Hf 2.08; Ti 2.10; Ti 2.31; Ti 2.35; Zr 2.36; O 2.72; O 2.83; O 2.84", "and_after_A": "N 0.11; Hf 2.02; Ti 2.12; Ti 2.14; Ti 2.18; Zr 2.25; O 2.80; O 2.88"}, "the_moved_or_added_atom": {"height_above_the_bottom_cation_plane_A": 21.2, "its_nearest_atoms_A": "Ti 2.10; Ti 2.15; Ti 2.19; Ti 2.22; Ti 2.25; Ti 2.25; O 2.75; N 2.96", "Bader_charge_e": -1.45, "depth_past_the_electrode's_first_plane_of_metal_A": 1.14}, "electrons_that_the_electrode's_own_atoms_gain_at_the_bottom_and_top_by_Bader": [0.07, -0.02], "cation_planes_from_the_bottom": {"height_A": [0.0, 2.49, 5.02, 7.56, 10.09, 12.62, 15.13, 17.44], "cations'_offset_above_their_layer's_anions_A": [null, 0.26, 0.27, 0.27, 0.27, 0.26, 0.18, null], "that_offset_in_the_bulk_A": [0.29, 0.29, 0.29, 0.29, 0.29, 0.29, 0.29, 0.29], "states_at_the_Fermi_level_per_eV_and_cation": [0.22, 0.012, 0.0018, 0.00029, 0.0011, 0.014, 0.052, 0.32], "cations'_mean_Bader_charge_e": [2.19, 2.67, 2.67, 2.67, 2.67, 2.63, 2.54, 1.98], "that_offset_without_the_defect_A": [null, 0.25, 0.26, 0.26, 0.26, 0.26, 0.18, null], "the_defect's_shift_of_the_bands_against_the_Fermi_level_eV": [-0.01, 0.0, 0.01, 0.01, 0.02, 0.05, 0.04, 0.09]}}, "r²SCAN+rVV10_structure": {"formula": "O96Hf24Zr24Ti40N30", "cell_A": [[5.245, 0.0, 0.0], [0.005, 15.105, 0.0], [0.855, -7.74, 29.929]], "only_these_atoms_are_printed": "those within 4.5 Å of the defect", "the_emptied_site_x_y_z_A": [0.87, 1.2, 18.71], "atoms_x_y_z_A": "Zr 2.61 2.25 14.98; Hf 4.84 14.87 15.21; O 0.99 1.18 15.92; O 3.93 3.65 16.19; O 1.32 3.56 16.37; O 0.99 13.71 16.40; O 3.75 1.17 16.49; O 3.71 13.63 16.62; Zr 2.21 0.02 17.34; Zr 2.60 4.86 17.43; Hf 5.08 12.23 17.43; Hf 5.18 2.47 17.46; O 3.47 2.79 18.73; N 0.85 1.10 18.74; O 0.74 13.33 18.93; O 3.33 14.85 19.04; Ti 1.67 2.79 19.97; Ti 4.20 4.27 20.01; Ti 4.42 1.24 20.02; Ti 1.51 14.85 20.13; Ti 4.24 13.37 20.17; N 2.50 4.30 21.15; N 5.14 2.76 21.16; O 2.52 1.24 21.20; N 2.48 13.33 21.26; N 5.08 14.85 21.29; Ti 0.75 4.27 22.31; Ti 3.39 2.85 22.40; Ti 0.64 1.26 22.44; Ti 0.75 13.35 22.44; Ti 3.41 14.76 22.47; N 1.62 2.77 23.57; N 4.24 4.29 23.57; N 4.23 1.26 23.62; N 1.62 14.86 23.64; N 4.23 13.33 23.66; Ti 2.51 1.26 24.84"}, "notes_on_the_results": {"doubts": ["An atom of N ended 0.1 Å from the emptied site, so the vacancy has changed its form.", "Atoms near the defect ended up to 3.0 Å from their sites, so the energy includes their moving, and it may be spread over several sites."]}, "run_times": ["r²SCAN+rVV10 relaxation of the film's bulk crystal in VASP (12 atoms): 974 s on 32 vCPUs (AMD EPYC).", "r²SCAN+rVV10, PBEsol, LDA, RPBE, TASK band edges of the film's bulk crystal in VASP (12 atoms): 110 s on 32 vCPUs (AMD EPYC).", "HSE06 band edges of the film's bulk crystal in VASP (12 atoms): 2,856 s on 32 vCPUs (AMD EPYC).", "r²SCAN+rVV10 Berry phases and PBEsol optical permittivity of the film's bulk crystal in VASP (12 atoms): 1,084 s on 32 vCPUs (AMD EPYC).", "r²SCAN+rVV10 relaxation of an electrode's bulk crystal in VASP (8 atoms): 752 s on 16 vCPUs (AMD EPYC).", "search for an interface's structure with the learned potential PET-MAD, 2 runs (142 atoms): 795 to 835 s each on 32 vCPUs (AMD EPYC).", "first relaxation of a capacitor with the learned potential PET-MAD, 8 runs (178 to 214 atoms): 18 to 47 s each on 8 vCPUs (AMD EPYC, Intel Xeon).", "r²SCAN+rVV10 relaxation of a capacitor in VASP, with steps from PET-MAD, 16 runs (178 to 214 atoms): 3,230 to 9,263 s each on 32 vCPUs (AMD EPYC, Intel Xeon).", "search for a defect's site with the learned potential PET-MAD, 4 runs (214 atoms): 249 to 523 s each on 32 vCPUs (AMD EPYC, Intel Xeon).", "r²SCAN+rVV10 single point of a capacitor in VASP, with Bader charges by critic2, 2 runs (214 atoms): 2,497 to 2,504 s each on 32 vCPUs (AMD EPYC, Intel Xeon).", "PBEsol, LDA, RPBE single points of a capacitor in VASP, 2 runs (214 atoms): 1,473 to 2,857 s each on 32 vCPUs (AMD EPYC, Intel Xeon).", "PBEsol single point of a capacitor in VASP, 2 runs (214 atoms): 1,511 to 3,536 s each on 32 vCPUs (AMD EPYC).", "r²SCAN+rVV10 single point of a capacitor with spin in VASP, 2 runs (214 atoms): 2,458 to 5,934 s each on 32 vCPUs (AMD EPYC).", "TASK single point of a capacitor in VASP (214 atoms): 1,863 s on 32 vCPUs (AMD EPYC).", "r²SCAN+rVV10 band edges and Berry phase of a crystal that repeats the film's middle in VASP (12 atoms): 80 s on 32 vCPUs (AMD EPYC)."]}